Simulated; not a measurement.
{"title": "Ordered monolayers of R–PO(OH)₂ (R = undecyl) on bare anatase TiO₂(101)", "method": "Plane-wave PAW DFT in VASP 6.6.1, at 0 K with no vibrations. rev-vdW-DF2 relaxed the structures, and r²SCAN+rVV10, optB88-vdW and BEEF-vdW are single points on those. The three vdW-DFs use VASP's recommended PAW datasets at 500 eV, and r²SCAN+rVV10 harder ones at 600 eV. The single points have real-space projectors, a dipole correction and on a metal a finer mesh of k-points than the relaxations. Smearing is Gaussian, of 0.15 eV on a metal and otherwise 0.03, and energies are extrapolated to none. At each density, rigid molecules with extended chains were packed from random starts, the learned potential PET-MAD-S with D3 relaxed and varied the best of those, and DFT relaxed the lowest few. The free molecule is the lowest of up to four conformers, with its chain extended. A second search on the potential began from the lowest arrangements of the heads and their protons that it had found with ethyl tails.", "known_errors": "This kind of calculation missed our marks against measured monolayers, each of which was compared at its measured density, or else at the one with the lowest energy per molecule. For 33 layers the change of work function was off by 0.5 to 0.6 eV (69 to 87%, by the functional), mostly too negative, which is about as poor as guessing one value. Only 8 of those were measured from a clean face, and there rev-vdW-DF2 was off by 0.4 eV (56%). The tilts of 22 were off by 23° (109%), mostly too large. The thicknesses of 13 were off by 18%, and the densities of 18 by 19%, both mostly too small. The energies are unchecked. A second, harder search of 55 random layers found a packing over 0.1 eV lower for 3 of them, by up to 0.3 eV (16%). It moved their changes of work function, which depend strongly on the packing, by about 0.14 eV (12%) on average, and by up to 1.6 eV. Finer k-points moved 16 layers' energies by at most 0.02 eV (0.3% on average). The layer is a perfect crystal with at most three molecules in its cell, on a flat face. So small a cell can space the heads unevenly, which overstates a layer's crowding. A real layer has disordered chains, domains and pinholes, and may rebuild the face, as thiolates do on Cu, Ag and Au by binding adatoms. The search started from the stated form of the head, with acidic protons free to move, so another form may be lower. No barrier to forming the layer, or to its falling apart, was calculated. The energies leave out the entropy that a gas loses on binding, and any solvent, so they don't by themselves say which density forms. ", "face": {"name": "bare anatase TiO₂(101)", "made": "The slab was cut from the bulk crystal, with 4 corrugated layers, of which the lowest is held. Its back is bare and relaxed. It keeps the lattice constants of r²SCAN+rVV10, and was relaxed again in each layer's own cell."}, "molecule": {"formula": "C₁₁H₂₅O₃P", "smiles": "OP(=O)(O)CCCCCCCCCCC", "R": "undecyl"}, "equation": "R–PO(OH)₂ → RPO₃H* + H*", "notation": "* marks what is on the face, and a negative energy is downhill from the clean face and the gas. The H* is on one of the face's anions. A tilt is from the face's normal, and the thickness runs from the clean face's highest atom to each molecule's highest, both other than H, and is averaged over the cell's molecules. The change of work function is that of the vacuum level over the face, against that under the slab. It leaves out band bending.", "layers": [{"molecules_per_nm²": 5.17, "area_per_molecule_Å²": 19.3, "molecules_in_the_cell": 2, "k_points": "3×3", "energy_of_the_equation_per_molecule_eV": {"rev-vdW-DF2": -2.73, "r²SCAN+rVV10": -2.94, "optB88-vdW": -3.26, "BEEF-vdW": -1.93}, "energy_per_area_in_rev-vdW-DF2_eV_per_nm²": -14.1, "change_of_work_function_eV": {"rev-vdW-DF2": -1.45, "r²SCAN+rVV10": -1.43, "optB88-vdW": -1.46, "BEEF-vdW": -1.4}, "tilt_of_each_tail_degrees": [24, 24], "thickness_Å": 15.6, "gauche_bonds_within_the_cell's_tails": 0, "each_molecule's_bonds_to_the_face_Å": ["O–Ti 2.12", "O–Ti 2.01"], "packings_relaxed_with_the_potential": 479, "DFT's_other_packings_above_it_eV_per_molecule": [0.0, 0.0], "notes_on_the_results": {"doubts": ["Protons moved as it relaxed. In each cell the molecules have given 1 to the face, where by the equation they give 2. The values are of the relaxed structure."]}}, {"molecules_per_nm²": 3.45, "area_per_molecule_Å²": 29.0, "molecules_in_the_cell": 2, "k_points": "2×3", "energy_of_the_equation_per_molecule_eV": {"rev-vdW-DF2": -2.96, "r²SCAN+rVV10": -3.19, "optB88-vdW": -3.49, "BEEF-vdW": -2.33}, "energy_per_area_in_rev-vdW-DF2_eV_per_nm²": -10.2, "change_of_work_function_eV": {"rev-vdW-DF2": -1.36, "r²SCAN+rVV10": -1.31, "optB88-vdW": -1.35, "BEEF-vdW": -1.28}, "tilt_of_each_tail_degrees": [53, 53], "thickness_Å": 11.4, "gauche_bonds_within_the_cell's_tails": 0, "each_molecule's_bonds_to_the_face_Å": ["O–Ti 1.94", "O–Ti 2.02, O–Ti 2.05"], "packings_relaxed_with_the_potential": 480, "DFT's_other_packings_above_it_eV_per_molecule": [0.02, 0.08]}, {"molecules_per_nm²": 2.58, "area_per_molecule_Å²": 38.7, "molecules_in_the_cell": 1, "k_points": "3×3", "energy_of_the_equation_per_molecule_eV": {"rev-vdW-DF2": -3.03, "r²SCAN+rVV10": -3.33, "optB88-vdW": -3.56, "BEEF-vdW": -2.37}, "energy_per_area_in_rev-vdW-DF2_eV_per_nm²": -7.8, "change_of_work_function_eV": {"rev-vdW-DF2": -1.3, "r²SCAN+rVV10": -1.29, "optB88-vdW": -1.3, "BEEF-vdW": -1.25}, "tilt_of_each_tail_degrees": [64], "thickness_Å": 9.0, "gauche_bonds_within_the_cell's_tails": 0, "each_molecule's_bonds_to_the_face_Å": ["O–Ti 2.01, O–Ti 2.06"], "packings_relaxed_with_the_potential": 236, "DFT's_other_packings_above_it_eV_per_molecule": [0.04, 0.15]}], "between_the_densities": {"molecules_per_nm²_with_the_lowest_energy_per_molecule": {"rev-vdW-DF2": 2.58, "r²SCAN+rVV10": 2.58, "optB88-vdW": 2.58, "BEEF-vdW": 2.58}, "one_density_is_within_0.05_eV_of_the_lowest_in_every_method": true, "energy_of_each_added_molecule_eV": {"from 2.58 to 3.45 per nm²": {"rev-vdW-DF2": -2.8, "r²SCAN+rVV10": -2.8, "optB88-vdW": -3.3, "BEEF-vdW": -2.2}, "from 3.45 to 5.17 per nm²": {"rev-vdW-DF2": -2.2, "r²SCAN+rVV10": -2.4, "optB88-vdW": -2.8, "BEEF-vdW": -1.1}}, "note": "An added molecule's energy is a small difference between two layers, which magnifies their errors several times."}, "structure_of_one_layer": {"molecules_per_nm²": 5.17, "cell_Å": [[1.888, 5.124, 0.0], [-7.55, 0.0, 0.0], [0.0, 0.0, 48.0]], "atoms_Å": ["O -3.78 1.53 1.00 held", "Ti -3.78 3.12 1.88 held", "O -5.66 3.63 1.66 held", "O -3.78 5.08 2.40 held", "Ti -3.78 0.34 2.41 held", "O -3.78 2.17 3.38 held", "O -5.66 5.04 4.48", "Ti -0.00 1.66 5.32", "O -5.66 2.07 5.40", "O -0.00 3.57 5.98", "Ti -5.66 3.93 6.07", "O -0.00 0.64 6.89", "O -5.68 3.56 8.04", "Ti -0.00 0.25 8.81", "O -5.66 0.64 8.92", "O -0.00 2.11 9.56", "Ti -5.66 2.49 9.65", "O -5.62 4.32 10.41", "O -5.64 2.14 11.62", "Ti -5.67 4.05 12.32", "O 0.00 4.38 12.42", "O 0.01 0.75 13.04", "Ti -5.65 1.13 13.21", "O -5.66 2.94 13.96", "O -0.00 1.53 1.00 held", "Ti -0.00 3.12 1.88 held", "O -1.89 3.63 1.66 held", "O -0.00 5.08 2.40 held", "Ti -0.00 0.34 2.41 held", "O -0.00 2.17 3.38 held", "O -1.89 5.04 4.48", "Ti -3.78 1.65 5.33", "O -1.89 2.07 5.39", "O -3.78 3.57 5.99", "Ti -1.89 3.94 6.08", "O -3.77 0.63 6.89", "O -1.88 3.55 8.04", "Ti -3.77 0.23 8.83", "O -1.89 0.63 8.95", "O -3.78 2.11 9.53", "Ti -1.89 2.49 9.68", "O -1.91 4.32 10.42", "O -1.93 2.13 11.60", "Ti -1.86 3.97 12.39", "O -3.76 4.39 12.52", "O -3.77 0.70 13.24", "Ti -1.89 1.16 13.26", "O -1.84 2.89 13.95", "O -4.00 5.80 15.27", "P -3.54 4.70 16.25", "O -2.03 4.33 16.04", "O -4.38 3.41 16.13", "C -3.58 5.31 17.95", "C -3.36 4.17 18.95", "C -3.40 4.59 20.42", "C -3.30 3.37 21.33", "C -3.38 3.65 22.83", "C -3.32 2.36 23.65", "C -3.40 2.56 25.16", "C -3.35 1.25 25.94", "C -3.42 1.43 27.46", "C -3.38 0.10 28.22", "C -3.42 0.28 29.74", "H -3.42 2.32 16.57", "H -4.55 5.81 18.12", "H -2.80 6.08 18.04", "H -4.12 3.39 18.79", "H -2.39 3.68 18.75", "H -2.58 5.30 20.64", "H -4.35 5.13 20.63", "H -2.35 2.83 21.11", "H -4.11 2.66 21.06", "H -2.55 4.32 23.13", "H -4.31 4.19 23.06", "H -2.38 1.81 23.41", "H -4.14 1.69 23.33", "H -4.33 3.11 25.41", "H -2.57 3.22 25.49", "H -2.42 0.71 25.68", "H -4.18 0.60 25.61", "H -2.59 2.07 27.79", "H -4.35 1.97 27.72", "H -4.23 -0.53 27.90", "H -2.47 -0.45 27.94", "H -4.34 0.80 30.06", "H -2.56 0.87 30.10", "H -3.40 -0.69 30.26", "O -7.36 5.51 15.11", "P -7.25 6.00 16.54", "O -8.46 6.80 17.10", "O -6.00 6.97 16.65", "C -7.06 4.66 17.71", "C -7.13 5.05 19.19", "C -7.06 3.81 20.08", "C -7.15 4.10 21.58", "C -7.09 2.82 22.43", "C -7.16 3.07 23.94", "C -7.11 1.78 24.75", "C -7.19 2.00 26.26", "C -7.14 0.70 27.07", "C -7.21 0.91 28.58", "C -7.19 -0.40 29.37", "H -5.25 6.69 16.04", "H -6.12 4.13 17.47", "H -7.86 3.95 17.47", "H -6.31 5.75 19.46", "H -8.07 5.60 19.39", "H -7.88 3.12 19.80", "H -6.12 3.25 19.87", "H -8.08 4.64 21.80", "H -6.32 4.77 21.88", "H -7.91 2.15 22.13", "H -6.15 2.28 22.20", "H -8.10 3.62 24.17", "H -6.34 3.74 24.25", "H -6.18 1.23 24.51", "H -7.94 1.11 24.44", "H -8.11 2.55 26.51", "H -6.35 2.65 26.58", "H -7.98 0.04 26.75", "H -6.22 0.14 26.82", "H -6.36 1.55 28.90", "H -8.12 1.48 28.83", "H -6.27 -0.97 29.17", "H -8.05 -1.04 29.10", "H -7.24 -0.22 30.46", "H -1.85 3.75 15.21", "H 2.35 3.17 14.85"]}, "run_times": ["rev-vdW-DF2 relaxation of a molecule in VASP, with the learned potential PET-MAD-S choosing the steps, 4 runs (40 atoms): 436 to 760 s each on 32 vCPUs (AMD EPYC).", "single points of a molecule in VASP, in rev-vdW-DF2, optB88-vdW, BEEF-vdW (40 atoms): 299 s on 32 vCPUs (Intel Xeon).", "single points of a molecule in VASP, in r²SCAN+rVV10 (40 atoms): 511 s on 32 vCPUs (AMD EPYC).", "search over packings with the learned potential PET-MAD-S and D3, 20 runs (74 to 152 atoms): 866 to 2,594 s each on 32 vCPUs (AMD EPYC, Intel Xeon).", "rev-vdW-DF2 relaxation in VASP, with the learned potential PET-MAD-S choosing the steps, 11 runs (72 to 152 atoms): 647 to 2,337 s each on 32 vCPUs (AMD EPYC, Intel Xeon).", "rev-vdW-DF2 relaxation in VASP, with the learned potential PET-MAD-S choosing the steps, 3 runs (48 atoms): 1,351 to 5,595 s each on 16 vCPUs (AMD EPYC).", "single points in VASP, in rev-vdW-DF2, optB88-vdW, BEEF-vdW, 4 runs (72 to 152 atoms): 639 to 1,529 s each on 32 vCPUs (AMD EPYC, Intel Xeon).", "single points in VASP, in r²SCAN+rVV10, 5 runs (48 to 152 atoms): 847 to 2,430 s each on 32 vCPUs (AMD EPYC).", "single points in VASP, in rev-vdW-DF2, with spin, 3 runs (88 to 152 atoms): 535 to 1,181 s each on 32 vCPUs (AMD EPYC, Intel Xeon).", "single points in VASP, in rev-vdW-DF2, optB88-vdW, BEEF-vdW (48 atoms): 981 s on 16 vCPUs (AMD EPYC).", "search over packings with the learned potential PET-MAD-S and D3, 10 runs (61 to 88 atoms): 234 to 694 s each on 16 vCPUs (AMD EPYC, Intel Xeon)."]}